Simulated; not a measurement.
{"material": "Fm-3m PbS(111) on R-3m Bi₂Te₃(0001)", "family": "junctions of semiconductors and insulators", "design": {"substrate": "Bi2Te3", "film": "PbS", "fit": 1}, "method": "One abrupt interface between two stoichiometric slabs in vacuum, at 0 K, with the film strained to the substrate. Indices are on the axes of each space group's standard setting. Each crystal was relaxed beforehand in r²SCAN+rVV10 in VASP. The learned potential PET-MAD ranked its faces and endings, and with D3 chose the arrangement, and but for magnetic metals and some other magnets set the film's thinning and inner displacements and each slab's far face, which DFT holds as they are. r²SCAN+rVV10 in our DFT code (PAW, 480 eV, dipole correction) relaxed up to 6 Å on each side of the interface, and the same atoms of each slab alone, for up to three pairs of endings. The values are those of the pair with the highest work of separation less the cost of its two cuts, which is the potential's less what the bare slabs gain in DFT. Band edges are those of the unstrained bulk crystals in HSE06, plus any spin–orbit shift, lined up by the atoms' potentials in each slab's middle, and followed to the interface along any field there. The spin–orbit shifts of Bi₂Te₃ and PbS are HSE06's own, on that build. They're how far the whole zone's edges move, against the mean potential, when the coupling is turned on.", "check_against_measurements": {"summary": "The valence offsets were compared with published measurements on 103 pairs, whatever face was measured, and the conduction offsets on 40, many of them derived from measured gaps. They were 0.91 and 0.93 eV off (root mean square). Half of the valence offsets were within 0.38 eV, but 19 missed by over 1 eV, and the worst by 3.9 eV. Sorted afterwards, those with a face that is said to be made neutral by a partly filled plane, or with a warning of a field, did no better than predicting no change, and those with a gap of over 6 eV were about 1.2 eV off. The work and the dipole are unchecked. About a fifth of the library was added after this comparison: most of its magnets, ordered alloys and semimetals, every crystal of over 24 atoms, and those with Pr, Nd or a noble gas.", "properties": {"valence offset": {"bar": "missed, with a mean error in a change of 0.92 eV, against a bar of 0.35 and 1.76 for predicting no change", "least_change_taken_as_resolved": "0.95 eV"}, "conduction offset": {"bar": "missed, with a mean error in a change of 0.70 eV, against a bar of 0.35 and 1.42 for predicting no change", "least_change_taken_as_resolved": "0.95 eV"}}}, "known_limit": "Our DFT code often warns that a k-mesh, which is shifted off Γ, lacks the crystal's symmetry. For 107 bulk crystals with that warning, the HSE06 gaps were within 0.1 eV of VASP's. Its effect on the slabs is untested.", "warnings": ["Nothing tests how far the two crystals would react in time, or whether this interface could be grown. Other faces, endings or oxygen contents can give very different values."], "caution": "Some of these results are doubtful; see the notes after them.", "substrate": {"formula": "Bi2Te3", "space_group": "R-3m", "lattice_lengths_A": [4.393, 4.393, 31.582], "face": "(0001)", "cells_in_the_ending": 1, "outer_planes_before_relaxing": "Te, Bi at 1.7 Å", "on_the_relaxed_bare_face": "each element's outermost atom lies at a depth of 0.0 Å for Te and 1.7 Å for Bi", "hse06_gap_eV": 0.08, "r2scan_rvv10_gap_without_spin_orbit_coupling_eV": 0.72, "spin_orbit_coupling_included": true, "bare_ionisation_energy_eV": 5.3, "bare_electron_affinity_eV": 5.22}, "film": {"formula": "PbS", "space_group": "Fm-3m", "lattice_lengths_A": [5.944, 5.944, 5.944], "face": "(111)", "cells_in_the_ending": 2, "outer_planes_before_relaxing": "Pb, S₂ at 1.7 Å", "on_the_relaxed_bare_face": "each element's outermost atom lies at a depth of 0.0 Å for Pb and 1.3 Å for S", "note": "The lattice lengths are the unstrained crystal's, and the bare levels the strained film's.", "hse06_gap_eV": 0.3, "r2scan_rvv10_gap_without_spin_orbit_coupling_eV": 0.59, "spin_orbit_coupling_included": true, "bare_ionisation_energy_eV": 4.12, "bare_electron_affinity_eV": 3.82}, "fit": "2 cells of PbS(111) on 2 of Bi₂Te₃(0001), with [10-1] along [1-210], in 33.4 Å² and 58 atoms; the film is strained by +4.5% and +4.5% in the plane and −5.3% along its normal", "values": {"valence_offset_eV": null, "conduction_offset_eV": null, "work_of_separation_J_per_m2": 0.31, "shortest_distance_across_A": 3.5, "interface_dipole_eV": null, "alignment": null}, "standard_errors": {"valence_offset_eV": null, "conduction_offset_eV": null, "interface_dipole_eV": null}, "definitions": {"valence_offset_eV": "The film's valence edge less the substrate's.", "conduction_offset_eV": "The film's conduction edge less the substrate's.", "work_of_separation_J_per_m2": "The energy to part the interface into two relaxed slabs, with the film still strained.", "shortest_distance_across_A": "The shortest distance between an atom of the substrate and one of the film.", "interface_dipole_eV": "How far joining raises the film's levels against the substrate's, from where a common vacuum level puts them.", "standard_errors": "Rough allowances for tied endings, a field in a slab, charge in r²SCAN's bands or a semimetal's gap on the k-mesh. They aren't statistical, and leave out the method's own error."}, "search": ["the learned potential PET-MAD, with D3's dispersion, relaxed 32 placings, and has a work of separation of 0.36 J/m² for this one", "Bi₂Te₃ ends, before relaxing and in one cell of its face, in Te, Bi at 1.7 Å", "PbS(111) is made neutral by a partly filled outer plane, and ends, before relaxing and in 2 cells of its face, in Pb, S₂ at 1.7 Å"], "other_endings": [], "bonding": "shortest distance across 3.50 Å (Pb–Te, the film's atom first); contacts within 1.17 times their covalent radii and 0.7 Å of both atoms' shortest: none", "structure": {"cell_A": [[4.393, 0.0, 0.0], [0.0, 7.609, 0.0], [0.0, 0.0, 67.2]], "symbols": "Te Bi Te Bi Te Te Bi Te Bi Te Te Bi Te Bi Te Te Bi Te Bi Te Te Bi Te Bi Te Te Bi Te Bi Te Pb S S Pb Pb S S Pb Pb S S Pb Pb S S Pb Pb S S Pb Pb S S Pb Pb S S Pb", "substrate_atoms": 30, "positions_from_the_learned_potential_A": [[0.01, 0.0, 6.95], [2.2, 1.27, 8.66], [0.0, 2.54, 10.72], [0.0, 0.0, 12.76], [2.2, 1.27, 14.48], [0.0, 2.54, 17.49], [2.2, 3.8, 19.21], [2.2, 1.27, 21.25], [0.0, 2.54, 23.29], [2.2, 3.8, 25.01], [2.2, 1.27, 28.02], [4.39, 2.54, 29.74], [4.39, 0.01, 31.81], [2.18, 1.28, 33.88], [4.38, 2.58, 35.58], [2.2, 3.81, 6.95], [0.01, 5.08, 8.66], [2.2, 6.34, 10.72], [2.2, 3.8, 12.76], [4.39, 5.07, 14.48], [2.2, 6.34, 17.49], [4.39, 7.61, 19.21], [4.39, 5.07, 21.25], [2.2, 6.34, 23.29], [4.39, 7.61, 25.01], [0.0, 5.07, 28.02], [2.2, 6.34, 29.74], [2.19, 3.79, 31.8], [4.38, 5.04, 33.76], [2.19, 6.3, 35.5], [4.38, 2.65, 60.25], [2.18, 1.5, 58.96], [4.37, 4.79, 58.78], [2.17, 3.8, 57.23], [4.37, 7.6, 57.21], [4.37, 2.32, 55.56], [2.18, 6.43, 55.63], [4.37, 5.02, 53.95], [2.17, 1.22, 53.95], [2.17, 3.76, 52.32], [4.37, 7.56, 52.32], [2.17, 6.29, 50.7], [4.37, 2.49, 50.7], [4.37, 5.02, 49.07], [2.17, 1.22, 49.07], [4.37, 7.56, 47.45], [2.17, 3.76, 47.45], [2.17, 6.29, 45.82], [4.37, 2.49, 45.82], [2.17, 1.22, 44.2], [4.37, 5.02, 44.2], [4.37, 0.08, 42.64], [2.18, 3.64, 42.58], [4.37, 2.48, 40.91], [2.18, 6.23, 40.92], [2.18, 1.02, 39.31], [4.37, 5.18, 39.41], [4.37, 7.43, 37.98]], "relaxed_positions_A": [[0.01, 0.0, 6.95], [2.2, 1.27, 8.66], [0.0, 2.54, 10.72], [0.0, 0.0, 12.76], [2.2, 1.27, 14.48], [0.0, 2.54, 17.49], [2.2, 3.8, 19.21], [2.2, 1.27, 21.25], [0.0, 2.54, 23.29], [2.2, 3.8, 25.01], [2.2, 1.27, 28.02], [4.39, 2.54, 29.74], [4.39, 0.01, 31.8], [2.19, 1.27, 33.89], [4.39, 2.57, 35.59], [2.2, 3.81, 6.95], [0.01, 5.08, 8.66], [2.2, 6.34, 10.72], [2.2, 3.8, 12.76], [4.39, 5.07, 14.48], [2.2, 6.34, 17.49], [4.39, 7.61, 19.21], [4.39, 5.07, 21.25], [2.2, 6.34, 23.29], [4.39, 7.61, 25.01], [0.0, 5.07, 28.02], [2.2, 6.34, 29.74], [2.19, 3.78, 31.78], [4.39, 5.04, 33.78], [2.19, 6.28, 35.53], [4.38, 2.65, 60.21], [2.19, 1.5, 58.91], [4.38, 4.79, 58.73], [2.18, 3.8, 57.18], [4.38, 7.6, 57.17], [4.38, 2.32, 55.52], [2.18, 6.43, 55.59], [4.38, 5.02, 53.9], [2.18, 1.22, 53.9], [2.18, 3.76, 52.28], [4.38, 7.56, 52.28], [2.18, 6.29, 50.65], [4.38, 2.49, 50.65], [4.38, 5.02, 49.03], [2.18, 1.22, 49.03], [4.38, 7.56, 47.41], [2.18, 3.76, 47.41], [2.18, 6.29, 45.78], [4.38, 2.49, 45.78], [2.18, 1.22, 44.16], [4.38, 5.02, 44.16], [4.38, 0.1, 42.55], [2.18, 3.65, 42.51], [4.37, 2.45, 40.93], [2.18, 6.21, 40.89], [2.18, 1.05, 39.25], [4.38, 5.21, 39.33], [4.38, 7.46, 37.99]], "largest_force_eV_per_A": 0.023}, "notes_on_the_results": {"warnings": ["Spin–orbit coupling may close or invert Bi₂Te₃'s gap, so its edges may be out by a few tenths of an eV.", "PbS's bare levels, and so the dipole, are those of its partly filled plane, and may be far from a real surface's. So may the line-up, where the crystals hardly bond.", "Spin–orbit coupling may close or invert PbS's gap, so its edges may be out by a few tenths of an eV.", "The comparison with measurements had no search of the whole zone, and took every spin–orbit shift from r²SCAN, so it doesn't test how the edges of Bi₂Te₃ and PbS are found here."], "why_null": "Values of valence_offset_eV, conduction_offset_eV, interface_dipole_eV and alignment that aren't known to be sound are left out."}, "run_times": ["structure search with the learned potential PET-MAD and D3 (58 atoms): 72 s on 16 vCPUs (AMD EPYC).", "r²SCAN+rVV10 potentials and edges of a bulk crystal in our DFT code, 2 runs (2 to 5 atoms): 5 to 7 s each on 16 vCPUs (AMD EPYC).", "HSE06 band edges of a bulk crystal in our DFT code, 2 runs (2 to 5 atoms): 8 to 10 s each on 16 vCPUs (AMD EPYC).", "r²SCAN+rVV10 relaxation of a slab in our DFT code, 3 runs (28 to 58 atoms): 35 to 147 s each on 16 vCPUs (AMD EPYC, Intel Xeon).", "r²SCAN+rVV10 single point of a slab in our DFT code, 3 runs (28 to 58 atoms): 26 to 145 s each on 16 vCPUs (AMD EPYC, Intel Xeon).", "HSE06 band edges of Bi₂Te₃, at listed points and over the zone, in our DFT code (5 atoms): 14 s on 16 vCPUs (AMD EPYC).", "HSE06 band edges of Bi₂Te₃ over the zone, without and with spin–orbit coupling, each started from r²SCAN, in our DFT code (5 atoms): 174 s on 16 vCPUs (Intel Xeon).", "HSE06 band edges of PbS, at listed points and over the zone, in our DFT code (2 atoms): 9 s on 16 vCPUs (AMD EPYC).", "HSE06 band edges of PbS over the zone, without and with spin–orbit coupling, each started from r²SCAN, in our DFT code (2 atoms): 54 s on 16 vCPUs (Intel Xeon)."]}